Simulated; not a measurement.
{"series": "Selective deposition: each precursor on a layer of CF₃C₂H₄SH [3,3,3-trifluoropropanethiol] on amorphous Al₂O₃ with 7.2 OH per nm²", "what_changes": "the precursor", "about": "These values are gathered from the members' own records, and the series may have further members that aren't given here. A pair of members is compared in the methods that have both. The methods disagree on it if two put it in opposite orders, each by more than any stated margin, and it's otherwise too close to tell if one is within that margin. Signs are counted likewise. A percentage is null where the mean size is within the margin. Agreement between methods doesn't show that they're right.", "quantities": [{"quantity": "the whole precursor's adsorption energy on the full layer, in eV", "methods_and_checks": ["Plane-wave PAW DFT on slabs in the DFT code. Learned potentials proposed the structures, r²SCAN+rVV10 converged them, and any other method is a single point on those. Energies have no zero-point terms. Each member has the fastest of its searched reactions, by transition-state theory at 250 °C and 10 Pa, so the sort can change along the series. A product can fall back until its by-product leaves, or until a further step uses it up, which is assumed to take a second. An H atom that splits off an arriving molecule on a metal is assumed not to return. The layer is one packing in a small periodic cell, on an ideal slab, and a missing molecule repeats in every cell. A real layer has a range of gaps, and boundaries and dirt, and can spread aside to make room. A co-reactant can also change it, as by hydrolysing a silane's remaining ligands. So these numbers don't say whether a real film grows. No barrier in a layer has been checked against a measurement. Forty cases on layers were searched again, from another seed and with twice the effort. In r²SCAN+rVV10, 76 bound states moved by 0.06 eV on average (5% of the binding), and three were lower by 0.2 to 0.9 eV. 126 reactions' tops moved by 0.15 eV (13% of their mean distance from the gas's level): 12 were lower by 0.2 to 1.3 eV, and 14 higher by 0.2 to 1.0. So the fastest rate at 250 °C moved over a hundredfold on 17 of 75 faces. Both searches share their potentials and their rules for sites, and can miss the same path. These are calculated steps on ideal slabs, and no forecast of whether or where a film grows, even where the methods agree. A rule that we built on such steps called 22 of 50 published cases of selective deposition rightly (44%), where always saying “no selectivity” gets 25."], "members": [{"member": "MoCl₅ [molybdenum pentachloride]", "r²SCAN+rVV10": -1.85, "rev-vdW-DF2": -1.67, "optB88-vdW": -2.0, "HSE06-D3(BJ)": -1.95}, {"member": "MoO₂Cl₂ [dichlorodioxomolybdenum]", "r²SCAN+rVV10": -1.33, "rev-vdW-DF2": -1.19, "optB88-vdW": -1.43, "HSE06-D3(BJ)": -1.49, "ωB97M-V": -1.35}], "agreement": {"margin": 0.1, "all methods": {"on_each_member's_sign": {"agree": 2, "disagree": 0}, "on_each_pair's_order": {"agree": 1, "disagree": 0}}, "rev-vdW-DF2 against r²SCAN+rVV10": {"on_each_member's_sign": {"agree": 2, "disagree": 0}, "on_each_pair's_order": {"agree": 1, "disagree": 0}, "mean_difference": 0.16, "mean_absolute_difference_as_percent_of_the_mean_size": 10.1, "mean_absolute_difference_in_changes_between_members_as_percent_of_their_mean_size": 7.7}, "optB88-vdW against r²SCAN+rVV10": {"on_each_member's_sign": {"agree": 2, "disagree": 0}, "on_each_pair's_order": {"agree": 1, "disagree": 0}, "mean_difference": -0.125, "mean_absolute_difference_as_percent_of_the_mean_size": 7.9, "mean_absolute_difference_in_changes_between_members_as_percent_of_their_mean_size": 9.6}, "HSE06-D3(BJ) against r²SCAN+rVV10": {"on_each_member's_sign": {"agree": 2, "disagree": 0}, "on_each_pair's_order": {"agree": 1, "disagree": 0}, "mean_difference": -0.13, "mean_absolute_difference_as_percent_of_the_mean_size": 8.2, "mean_absolute_difference_in_changes_between_members_as_percent_of_their_mean_size": 11.5}}}, {"quantity": "the whole precursor's adsorption energy on the layer with one molecule missing, in eV", "methods_and_checks": ["Plane-wave PAW DFT on slabs in the DFT code. Learned potentials proposed the structures, r²SCAN+rVV10 converged them, and any other method is a single point on those. Energies have no zero-point terms. Each member has the fastest of its searched reactions, by transition-state theory at 250 °C and 10 Pa, so the sort can change along the series. A product can fall back until its by-product leaves, or until a further step uses it up, which is assumed to take a second. An H atom that splits off an arriving molecule on a metal is assumed not to return. The layer is one packing in a small periodic cell, on an ideal slab, and a missing molecule repeats in every cell. A real layer has a range of gaps, and boundaries and dirt, and can spread aside to make room. A co-reactant can also change it, as by hydrolysing a silane's remaining ligands. So these numbers don't say whether a real film grows. No barrier in a layer has been checked against a measurement. Forty cases on layers were searched again, from another seed and with twice the effort. In r²SCAN+rVV10, 76 bound states moved by 0.06 eV on average (5% of the binding), and three were lower by 0.2 to 0.9 eV. 126 reactions' tops moved by 0.15 eV (13% of their mean distance from the gas's level): 12 were lower by 0.2 to 1.3 eV, and 14 higher by 0.2 to 1.0. So the fastest rate at 250 °C moved over a hundredfold on 17 of 75 faces. Both searches share their potentials and their rules for sites, and can miss the same path. These are calculated steps on ideal slabs, and no forecast of whether or where a film grows, even where the methods agree. A rule that we built on such steps called 22 of 50 published cases of selective deposition rightly (44%), where always saying “no selectivity” gets 25."], "members": [{"member": "MoCl₅ [molybdenum pentachloride]", "r²SCAN+rVV10": -1.94, "rev-vdW-DF2": -1.76, "optB88-vdW": -2.04, "HSE06-D3(BJ)": -2.03}, {"member": "MoO₂Cl₂ [dichlorodioxomolybdenum]", "r²SCAN+rVV10": -1.38, "rev-vdW-DF2": -1.16, "optB88-vdW": -1.4, "HSE06-D3(BJ)": -1.56}], "agreement": {"margin": 0.1, "all methods": {"on_each_member's_sign": {"agree": 2, "disagree": 0}, "on_each_pair's_order": {"agree": 1, "disagree": 0}}, "rev-vdW-DF2 against r²SCAN+rVV10": {"on_each_member's_sign": {"agree": 2, "disagree": 0}, "on_each_pair's_order": {"agree": 1, "disagree": 0}, "mean_difference": 0.2, "mean_absolute_difference_as_percent_of_the_mean_size": 12.0, "mean_absolute_difference_in_changes_between_members_as_percent_of_their_mean_size": 7.1}, "optB88-vdW against r²SCAN+rVV10": {"on_each_member's_sign": {"agree": 2, "disagree": 0}, "on_each_pair's_order": {"agree": 1, "disagree": 0}, "mean_difference": -0.06, "mean_absolute_difference_as_percent_of_the_mean_size": 3.6, "mean_absolute_difference_in_changes_between_members_as_percent_of_their_mean_size": 14.3}, "HSE06-D3(BJ) against r²SCAN+rVV10": {"on_each_member's_sign": {"agree": 2, "disagree": 0}, "on_each_pair's_order": {"agree": 1, "disagree": 0}, "mean_difference": -0.135, "mean_absolute_difference_as_percent_of_the_mean_size": 8.1, "mean_absolute_difference_in_changes_between_members_as_percent_of_their_mean_size": 16.1}}}, {"quantity": "the energy of the fastest reaction's top on the layer with one molecule missing, from the reactants, in eV", "methods_and_checks": ["Plane-wave PAW DFT on slabs in the DFT code. Learned potentials proposed the structures, r²SCAN+rVV10 converged them, and any other method is a single point on those. Energies have no zero-point terms. Each member has the fastest of its searched reactions, by transition-state theory at 250 °C and 10 Pa, so the sort can change along the series. A product can fall back until its by-product leaves, or until a further step uses it up, which is assumed to take a second. An H atom that splits off an arriving molecule on a metal is assumed not to return. The layer is one packing in a small periodic cell, on an ideal slab, and a missing molecule repeats in every cell. A real layer has a range of gaps, and boundaries and dirt, and can spread aside to make room. A co-reactant can also change it, as by hydrolysing a silane's remaining ligands. So these numbers don't say whether a real film grows. No barrier in a layer has been checked against a measurement. Forty cases on layers were searched again, from another seed and with twice the effort. In r²SCAN+rVV10, 76 bound states moved by 0.06 eV on average (5% of the binding), and three were lower by 0.2 to 0.9 eV. 126 reactions' tops moved by 0.15 eV (13% of their mean distance from the gas's level): 12 were lower by 0.2 to 1.3 eV, and 14 higher by 0.2 to 1.0. So the fastest rate at 250 °C moved over a hundredfold on 17 of 75 faces. Both searches share their potentials and their rules for sites, and can miss the same path. These are calculated steps on ideal slabs, and no forecast of whether or where a film grows, even where the methods agree. A rule that we built on such steps called 22 of 50 published cases of selective deposition rightly (44%), where always saying “no selectivity” gets 25."], "members": [{"member": "MoCl₅ [molybdenum pentachloride]", "note": "[C₃H₄F₃S]* + MoCl₅ → Cl* + [C₃H₄F₃S]MoCl₄, where the inhibitor's group is in square brackets. Its top is a constrained structure, and no saddle. Its products apart lie higher still.", "r²SCAN+rVV10": -1.38, "rev-vdW-DF2": -1.23, "optB88-vdW": -1.52, "HSE06-D3(BJ)": -1.5}, {"member": "MoO₂Cl₂ [dichlorodioxomolybdenum]", "note": "[C₃H₄F₃S]* + MoO₂Cl₂ → Cl* + [C₃H₄F₃S]MoO₂Cl, where the inhibitor's group is in square brackets. Somewhere on its path other bonds changed too, or an inhibitor was pushed up.", "r²SCAN+rVV10": -1.03, "rev-vdW-DF2": -0.9, "optB88-vdW": -1.12, "HSE06-D3(BJ)": -1.14}], "agreement": {"margin": 0.1, "all methods": {"on_each_member's_sign": {"agree": 2, "disagree": 0}, "on_each_pair's_order": {"agree": 1, "disagree": 0}}, "rev-vdW-DF2 against r²SCAN+rVV10": {"on_each_member's_sign": {"agree": 2, "disagree": 0}, "on_each_pair's_order": {"agree": 1, "disagree": 0}, "mean_difference": 0.14, "mean_absolute_difference_as_percent_of_the_mean_size": 11.6, "mean_absolute_difference_in_changes_between_members_as_percent_of_their_mean_size": 5.7}, "optB88-vdW against r²SCAN+rVV10": {"on_each_member's_sign": {"agree": 2, "disagree": 0}, "on_each_pair's_order": {"agree": 1, "disagree": 0}, "mean_difference": -0.115, "mean_absolute_difference_as_percent_of_the_mean_size": 9.5, "mean_absolute_difference_in_changes_between_members_as_percent_of_their_mean_size": 14.3}, "HSE06-D3(BJ) against r²SCAN+rVV10": {"on_each_member's_sign": {"agree": 2, "disagree": 0}, "on_each_pair's_order": {"agree": 1, "disagree": 0}, "mean_difference": -0.115, "mean_absolute_difference_as_percent_of_the_mean_size": 9.5, "mean_absolute_difference_in_changes_between_members_as_percent_of_their_mean_size": 2.9}}}]}